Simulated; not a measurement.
{"formula": "Sc2TeSe", "space_group": "P6_3/mmc", "property": "plasma frequency and Fermi velocity", "method": {"name": "r²SCAN", "program": "The DFT code and BoltzTraP2 26.3.1", "known_error": "In our tests on 28 metals, its plasma frequencies missed the measured ones by 13% in the median and were mostly too high, most of all in the magnets Fe and FeSn, at 1.7 and 2.6 times the measured."}, "notes": ["BoltzTraP2 interpolated the bands from 1600 irreducible k-points. The sums over the Fermi surface are at 300 K, without spin–orbit coupling. The plasma frequency is Drude's, unscreened. All electrons are taken to have one mean free path λ, which isn't calculated. Correlations that make electrons heavier are left out."], "caution": "The crystal's structure or ground state is in some doubt; see the notes after the results.", "values": {"plasma_frequency_eV": 2.31, "rms_fermi_velocity_1e5_m_per_s": 3.5, "resistivity_times_mean_free_path_1e-16_ohm_m2": 37.0, "lowest_plasma_frequency_eV": 1.59, "highest_plasma_frequency_eV": 2.6, "resistivity_times_mean_free_path_along_best_axis_1e-16_ohm_m2": 30.3, "resistivity_times_mean_free_path_along_worst_axis_1e-16_ohm_m2": 66.0}, "structure": {"cell": {"a": 3.958, "c": 13.312}, "sites": [["Sc", "4f", "1/3", "2/3", 0.6075], ["Te", "2c", "1/3", "2/3", 0.25], ["Se", "2a", 0, 0, 0]], "relaxed_in": "r²SCAN", "starting_structure": "a guess, made by putting other elements into another crystal's structure, and relaxing or resizing it with learned potentials"}, "ground_state": {"method": "r²SCAN", "program": "dft", "energy_above_hull_meV_per_atom": 0, "magnetic_order": "none"}, "notes_on_the_results": {"notes": ["The plasma frequency is 2.60 eV in the ab plane and 1.59 along c, with a root mean square of 2.31.", "The resistivity times λ is 30.3 × 10⁻¹⁶ Ω m² in the ab plane and 66.0 along c, with a harmonic mean of 37.0.", "The remaining notes are on the crystal's structure and ground state.", "Learned potentials relaxed some other structures of this formula and put them higher, and DFT didn't calculate them, so one may still be lower."]}, "run_times": {"this_property": ["r²SCAN single point with band energies, 2 runs (8 atoms, 300 k-points): 14 s (bands at 57 k-points) and 17 s (bands at 99 k-points) on 4 vCPUs (AMD EPYC).", "r²SCAN single point with band energies, 7 runs (8 atoms, 300 k-points): from 9 s (bands at 320 k-points) to 30 s (bands at 1,600 k-points) on 16 vCPUs (AMD EPYC), summing to 1.7 min.", "BoltzTraP2, band interpolation and Boltzmann transport, 5 runs (8 atoms, 6 bands): from 2 s (224 irreducible k-points) to 22 s (1,600 irreducible k-points) on 4 vCPUs (AMD EPYC), summing to 37 s.", "Together these used 31 vCPU-minutes."]}}